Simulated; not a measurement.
{"property": "segregation of a dopant, solute or vacancy to a planar fault", "host": "GaSb", "host_structure": "zinc-blende", "fault": "coherent twin boundary on (1 1 1)", "guest": "Mn on a site of Ga, at a charge of −1", "series": ["Guests on sites of Ga at the coherent twin boundary on (1 1 1) in zinc-blende GaSb"], "definition": "A segregation energy is that of the cell with the guest at a site, less that with it at the reference, 8.4 Å from the fault's middle. A negative one means that the fault binds the guest. The twin is a rotated one, which keeps the crystal's polarity. The cell has a uniform background of opposite charge, and no free carriers. The record is for this charge alone, which needn't be the stable one. The fault is polar: in r²SCAN an electron's potential energy steps by −0.009 eV across it, as the height rises towards the cation face. So a negative guest lies 0.009 eV higher anywhere below the fault, until free carriers screen the step. Its energies are shifted to count from the crystal on the other side, with the repeated cell's own field taken out. Every method takes r²SCAN's step, so they agree more than they otherwise would.", "method": "r²SCAN, with plane waves and PAW, in a fixed periodic cell of 240 sites, in which the faults lie 18 Å apart and the guest 15.0 Å from its images. The learned potential PET-MAD, which knows no charge, relaxed 20 starts, with the guest or its neighbours pushed off each site. r²SCAN relaxed every atom, from each ideal site, shaken and without symmetry. The plane waves faded out smoothly about a cutoff of 480 eV, with Gaussian smearing of 0.01 eV, and energies are taken to zero width. The k-mesh was 2×2×1, shifted off Γ. The DFT code's search for lower electronic states ran on each final structure, and included magnetic ones. HSE06 and PBEsol repeated the main sites as single points on r²SCAN's structures, at 360 and 360 eV. The structures were scaled by 0.997 for PBEsol, which brings the pure host to that functional's own volume. There is no spin–orbit coupling, and no vibration or temperature. Neighbours are listed out to 3.24 Å, or to 1.22 times the nearest one's distance if that is more.", "known_errors": "No segregation energy has been checked against a measurement. Wider or longer cells moved ten guests' energies by 0.003 eV (3%) on average, and at most by 0.019. A search with about three times the starts, and harder shakes, changed one of 32 cases drawn at random by over 0.01 eV: an interstitial H, by 0.08. None of those guests had a lone pair.", "segregation_energy_on_the_site_nearest_the_fault's_middle_eV": {"r2SCAN": -0.01, "HSE06": -0.011, "PBEsol": -0.007}, "agreement": "A method is within 0.01 of zero, so the sign is unsure. They span 0.004, or 43% of their mean size.", "sites": [{"height_ang": -1.34, "segregation_energy_eV": {"r2SCAN": -0.01, "HSE06": -0.011, "PBEsol": -0.007}, "r2SCAN": {"without_the_guest": {"stacking": "hexagonal", "neighbours_ang": "3 Sb at 2.657, 1 Sb at 2.672", "bader_charge_e": 0.38}, "neighbours_ang": "3 Sb at 2.681, 1 Sb at 2.687", "move_off_the_site_ang": 0.02, "bader_charge_e": 0.76, "moment_muB": 4.42, "gap_on_a_mesh_that_misses_the_band_edges_eV": 0.92}}, {"height_ang": 2.22, "segregation_energy_eV": {"r2SCAN": 0.0, "HSE06": -0.004, "PBEsol": 0.001}, "r2SCAN": {"without_the_guest": {"stacking": "cubic", "neighbours_ang": "4 Sb at 2.655", "bader_charge_e": 0.38}, "neighbours_ang": "4 Sb at 2.681", "move_off_the_site_ang": 0.01, "bader_charge_e": 0.77, "moment_muB": 4.42, "gap_on_a_mesh_that_misses_the_band_edges_eV": 0.92}}, {"height_ang": -4.88, "segregation_energy_eV": {"r2SCAN": 0.007}, "r2SCAN": {"without_the_guest": {"stacking": "cubic", "neighbours_ang": "4 Sb at 2.655", "bader_charge_e": 0.38}, "neighbours_ang": "4 Sb at 2.676", "move_off_the_site_ang": 0.0, "bader_charge_e": 0.76, "moment_muB": 4.41, "gap_on_a_mesh_that_misses_the_band_edges_eV": 0.93}}, {"height_ang": 5.76, "segregation_energy_eV": {"r2SCAN": 0.003}, "r2SCAN": {"without_the_guest": {"stacking": "cubic", "neighbours_ang": "4 Sb at 2.655", "bader_charge_e": 0.38}, "neighbours_ang": "4 Sb at 2.677", "move_off_the_site_ang": 0.0, "bader_charge_e": 0.76, "moment_muB": 4.41, "gap_on_a_mesh_that_misses_the_band_edges_eV": 0.94}}, {"height_ang": -8.42, "role": "the reference", "stands_at_eV": 0.008, "r2SCAN": {"without_the_guest": {"stacking": "cubic", "neighbours_ang": "4 Sb at 2.655", "bader_charge_e": 0.38}, "neighbours_ang": "4 Sb at 2.677", "move_off_the_site_ang": 0.0, "bader_charge_e": 0.76, "moment_muB": 4.41, "gap_on_a_mesh_that_misses_the_band_edges_eV": 0.94}}], "clean_fault_r2SCAN": {"energy_mJ_per_m2": 21.5, "expansion_along_the_normal_ang": 0.014, "volume_for_each_site_ang3": 28.85}, "perfect_crystal_r2SCAN": {"space_group": "F-43m (216)", "unstrained_cell_to_which_the_indices_refer": {"a_ang": 6.132, "b_ang": 6.132, "c_ang": 6.132, "alpha": 90.0, "beta": 90.0, "gamma": 90.0}, "bulk_modulus_at_fixed_shape_and_sites_GPa": 54, "unstrained_gap_eV": 0.42}, "structures_r2SCAN": {"about": "The atoms are those nearest the guest, in Å from it, with z along the fault's normal.", "cell_ang": [[13.009, -7.511, 0.0], [0.0, 15.021, 0.0], [0.0, 0.0, 35.433]], "at_a_height_of_-1.34_ang": ["Mn 0.000 0.000 0.000", "Sb 2.181 1.260 -0.916", "Sb -0.001 -2.520 -0.916", "Sb -2.183 1.259 -0.916", "Sb -0.002 -0.001 2.687", "Ga 2.196 3.743 -0.043", "Ga 4.339 0.031 -0.043", "Ga 2.143 -3.773 -0.043", "Ga -2.196 3.742 -0.043", "Ga -2.144 -3.773 -0.043", "Ga -4.340 0.031 -0.043", "Ga 2.149 1.241 3.562", "Ga -0.002 -2.485 3.563", "Ga -2.153 1.241 3.563", "Ga 2.193 1.266 -3.546", "Ga 0.000 -2.532 -3.546", "Ga -2.193 1.266 -3.545"], "at_the_reference": ["Mn 0.000 0.000 0.000", "Sb 2.185 1.261 -0.893", "Sb -0.001 -2.523 -0.893", "Sb -2.186 1.261 -0.893", "Sb 0.000 0.000 2.679", "Ga -2.149 -1.240 3.555", "Ga 2.150 -1.241 3.555", "Ga 0.000 2.482 3.555", "Ga 2.194 1.266 -3.524", "Ga 2.195 3.744 -0.022", "Ga 4.340 0.028 -0.023", "Ga -2.145 -3.772 -0.023", "Ga 0.000 -2.533 -3.524", "Ga 2.145 -3.772 -0.023", "Ga -4.340 0.028 -0.023", "Ga -2.194 1.266 -3.524", "Ga -2.194 3.744 -0.023"]}, "run_times": ["r²SCAN relaxation of the perfect crystal, in the DFT code (2 atoms): 9 s on 8 vCPUs (AMD EPYC).", "r²SCAN relaxation of a fault, with single points of it and of the perfect crystal, in the DFT code, 2 runs (20 to 40 atoms): 244 to 371 s each on 16 vCPUs (AMD EPYC, Intel Xeon).", "a search of a guest's sites and forms on the learned potential PET-MAD (240 atoms): 88 s on 16 vCPUs (Intel Xeon).", "r²SCAN runs of the wide cell without a guest, in the DFT code, 2 runs (240 atoms): 150 to 748 s each on 16 vCPUs (AMD EPYC 9755, Intel Xeon).", "r²SCAN relaxation and single point of a guest at one site, in the DFT code (240 atoms): 1,544 s on 32 vCPUs (AMD EPYC).", "r²SCAN relaxation and single point of a guest at one site, in the DFT code, 4 runs (240 atoms): 72 to 75 s each on one H100.", "HSE06 single points on r²SCAN's structures, in the DFT code (240 atoms): 290 s on one H100.", "PBEsol search for the perfect crystal's volume, in the DFT code (2 atoms): 5 s on 8 vCPUs (AMD EPYC).", "PBEsol single points on r²SCAN's structures, in the DFT code, 3 runs (240 atoms): 1,140 to 1,979 s each on 16 vCPUs (Intel Xeon, Intel Xeon 6975P-C)."]}